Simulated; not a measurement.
{"subject": "Diffusion of Cu in place of Co, with one Co vacancy, along the Σ11 (113)[1-10] symmetric tilt boundary of CoSi2 (fluorite)", "series": ["Vacancies, alone or with a guest, diffusing along the Σ11 (113)[1-10] symmetric tilt boundary of CoSi2 (fluorite), in which the moving element changes", "Diffusion of Cu in place of Co, with one Co vacancy, along grain boundaries of CoSi2 (fluorite), in which the boundary changes"], "method": "Plane-wave PAW r²SCAN, at a cutoff of 510 eV, with no spin–orbit coupling, zero-point energy, tunnelling or entropy. The periodic cell has 180 sites and one defect, 8.4 Å from its images. Its size is fixed, as are the atoms at its second boundary, 12.1 Å away. The perfect crystal's cell has 96 sites, and meshes that are about as dense. A learned potential proposed the defect's forms and the hops between them, some of several atoms at once, within about 4.5 Å of the boundary. An optimiser of ours then relaxed on r²SCAN's forces the forms that might be lowest, and the forms and saddles of the lowest routes, aiming at 0.03 eV/Å, on 4 k-points and with a Gaussian smearing of 0.25 eV. Those runs had no spin. It passed by those of the host's hops that the potential, corrected by the case's DFT results, put about 0.3 eV or more under their route's top. For some lesser hop it found only a path that stays under the route's top, and no saddle. Hops in which atoms pass from site to site in a ring round the cell, or that take an antisite about half its width from the rest of the defect, were left out. Each relaxed hop was traced from end to end, in steps that move no atom by more than about 1 Å, so a short one may have no points but its ends and its top. No frequencies were calculated. Each energy is a single point on 25 k-points, with a search for lower electronic states, extrapolated from a smearing of 0.15 eV. There the program solves a few k-points and interpolates to the rest, and the search's trials take a coarser mesh. The other methods are such single points on r²SCAN's deciding structures, on 25 k-points, scaled to their own volume of CoSi2: PBEsol (390 eV, lengths × 0.9993) and RPBE (390 eV, lengths × 1.0144). Lengths, charges and moments are r²SCAN's. A route is a chain of hops that carries Cu on without end, at least partly along the named direction, and its migration barrier is its highest point over that defect's lowest form. A guest and its vacancy or extra atom travel together, within about half the cell's width, so routes on which they part are left out. Of the host's atoms only Co was sent from site to site, so forms and routes with antisites weren't sought, though any that turned up count. They could raise or lower the barrier. Each migration barrier counts from the lowest state in its own cell, so where the boundary binds the mover it can have a higher one than the crystal and still carry more.", "known_errors": "In random cases without a gap, a second search, twice as hard and on another potential, changed the easiest direction's value by 0.03 eV on average (2% of the mean value), and by over 0.1 eV in 4 of 32, and the other direction's by 0.02 eV on average (1% of the mean value), and by over 0.1 eV in 3 of 32. In tests, mostly of metals' grain boundaries, a new search in a cell of about twice the area changed the easiest direction's value by 0.15 eV on average (8% of the mean value), and by over 0.1 eV in 7 of 12, and the other direction's by 0.13 eV on average (6% of the mean value), and by over 0.1 eV in 3 of 11. One ordered boundary or interface at 0 K isn't a real one, which is more disordered and has many routes. ", "lab_check": "Too few measurements could be compared to pass or fail our migration barriers in conducting compounds. The mean error of r²SCAN was 1.56 eV for 3 loosely measured activation energies of guests in films of TiN (205% of their size, with all of ours too high). Such measurements disagree widely, and a film may have open gaps between its grains.", "clean_boundary": {"method": "r²SCAN", "crystal": "fluorite", "sigma": 11, "disorientation_deg": 50.48, "energy_J_m2": 1.024, "excess_volume_A": 0.06, "roomiest_hole_radius_A": 2.29, "roomiest_hole_radius_in_the_bulk_A": 2.3, "repeat_in_coincidence_cells": 2, "found_by": "A search of 2,272 trials on interatomic potentials, ranked by the learned PET-MAD, varied the grains' slide, the boundary's number of atoms and its repeat, at the crystal's composition. r²SCAN relaxed the lowest candidates, and this is the lowest of those that ended soundly, or the simplest that ties with it."}, "doubts": ["At the boundary a lone Co vacancy's lowest route passes through antisites in r²SCAN. Those weren't sought systematically beside the guest, so the guest's barrier may be too high, and its values don't compare with that vacancy's.", "Some of these results are doubtful; see the notes after them."], "in_the_perfect_crystal": [{"defect": "Cu in place of Co, with one Co vacancy", "searched": {"PET-MAD": {"starts": 108, "forms": 39, "paths": 265}, "r²SCAN": {"forms": 9, "paths": 7, "further_tops_looked_at": 4}}, "forms": [{"form": "A", "Cu": {"neighbours_A": {"Si": [2.36, 2.36, 2.37, 2.37, 2.38, 2.38, 2.38, 2.38]}, "next_atom_beyond_those_A": 3.75, "Voronoi_volume_A3": 11.6, "from_the_nearest_Co_site_A": 0.0, "Bader_charge_e": -0.87}, "emptiest_Co_site_before_it_was_emptied": {"neighbours_A": {"Si": [2.3, 2.3, 2.3, 2.3, 2.3, 2.3, 2.3, 2.3]}, "next_atom_beyond_those_A": 3.76, "Voronoi_volume_A3": 10.6}, "nearest_atom_to_that_site_now_A": 2.26, "Cu_to_that_A": 6.51, "over_the_lowest_form_eV": {"r²SCAN": 0.0}}, {"form": "B", "Cu": {"neighbours_A": {"Si": [2.37, 2.37, 2.37, 2.38, 2.38, 2.38, 2.38, 2.38]}, "next_atom_beyond_those_A": 3.71, "Voronoi_volume_A3": 11.7, "from_the_nearest_Co_site_A": 0.0, "Bader_charge_e": -0.78}, "emptiest_Co_site_before_it_was_emptied": {"neighbours_A": {"Si": [2.3, 2.3, 2.3, 2.3, 2.3, 2.3, 2.3, 2.3]}, "next_atom_beyond_those_A": 3.76, "Voronoi_volume_A3": 10.6}, "nearest_atom_to_that_site_now_A": 2.17, "Cu_to_that_A": 3.75, "over_the_lowest_form_eV": {"r²SCAN": 0.05}}, {"form": "C", "Cu": {"neighbours_A": {"Si": [2.38, 2.38, 2.45, 2.45, 2.46, 2.46, 2.46, 2.46], "Co": [2.5, 2.5, 2.56, 2.56]}, "next_atom_beyond_those_A": 4.37, "Voronoi_volume_A3": 10.8, "from_the_nearest_Co_site_A": 2.65, "Bader_charge_e": -0.01}, "emptiest_Co_site_before_it_was_emptied": {"neighbours_A": {"Si": [2.3, 2.3, 2.3, 2.3, 2.3, 2.3, 2.3, 2.3]}, "next_atom_beyond_those_A": 3.76, "Voronoi_volume_A3": 10.6}, "nearest_atom_to_that_site_now_A": 2.26, "Cu_to_that_A": 2.65, "over_the_lowest_form_eV": {"r²SCAN": 1.72}}, {"form": "D", "Cu": {"neighbours_A": {"Si": [2.31, 2.34, 2.35, 2.35, 2.36, 2.39, 2.39], "Co": [2.4]}, "next_atom_beyond_those_A": 3.67, "Voronoi_volume_A3": 11.4, "from_the_nearest_Co_site_A": 0.04, "Bader_charge_e": -0.75, "moment_muB": 0.0}, "antisites": ["Co on Si, 2.3 Å from the empty site", "Si on Co, 3.8 Å from the empty site"], "element_of_the_empty_site": "Co", "emptiest_Co_site_before_it_was_emptied": {"neighbours_A": {"Si": [2.3, 2.3, 2.3, 2.3, 2.3, 2.3, 2.3, 2.3]}, "next_atom_beyond_those_A": 3.76, "Voronoi_volume_A3": 10.6}, "nearest_atom_to_that_site_now_A": 0.09, "Cu_to_that_A": 3.8, "host_atoms_well_off_their_sites": 2, "over_the_lowest_form_eV": {"r²SCAN": 2.29}}], "main_hops": [{"hop": 1, "between_forms": ["B", "C"], "atoms_that_move_A": [["Cu", 2.65]], "Cu_at_the_top": {"neighbours_A": {"Si": [2.19, 2.19, 2.22, 2.22]}, "next_atom_beyond_those_A": 2.68, "Voronoi_volume_A3": 13.6, "Bader_charge_e": -0.44}, "top_over_its_two_ends_eV": {"r²SCAN": [2.12, 0.44]}, "top_over_the_lowest_form_eV": {"r²SCAN": 2.17}}, {"hop": 2, "between_forms": ["D", "D"], "atoms_that_move_A": [["Si", 1.87], ["Si", 1.87]], "Si_at_the_top": {"neighbours_A": {"Co": [2.17], "Si": [2.33, 2.33, 2.51, 2.55, 2.6, 2.72]}, "next_atom_beyond_those_A": 3.04, "Voronoi_volume_A3": 14.0, "Bader_charge_e": -0.02}, "top_over_its_two_ends_eV": {"r²SCAN": [0.39, 0.39]}, "top_over_the_lowest_form_eV": {"r²SCAN": 2.68}}], "lowest_route_in_any_direction": {"hops_in_a_repeat": 11, "repeat_A": 3.76, "highest_hop": 2, "migration_barrier_eV": {"r²SCAN": 2.68, "PBEsol": 2.51, "RPBE": 2.15}}}], "at_the_boundary": [{"defect": "Cu in place of Co, with one Co vacancy", "searched": {"PET-MAD": {"starts": 636, "forms": 432, "paths": 389}, "r²SCAN": {"forms": 36, "paths": 16, "further_tops_looked_at": 12}}, "forms": [{"form": "A", "Cu": {"height_A": 1.12, "neighbours_A": {"Si": [2.34, 2.41, 2.41, 2.42, 2.43, 2.51, 2.59], "Co": [2.64, 2.68, 2.69, 2.71, 2.74]}, "next_atom_beyond_those_A": 3.34, "Voronoi_volume_A3": 12.2, "from_the_nearest_Co_site_A": 0.19}, "emptiest_Co_site_before_it_was_emptied": {"height_A": 1.31, "neighbours_A": {"Si": [2.29, 2.31, 2.32, 2.34, 2.35, 2.39, 2.47], "Co": [2.54, 2.62, 2.64, 2.73, 2.73]}, "next_atom_beyond_those_A": 3.49, "Voronoi_volume_A3": 10.9}, "nearest_atom_to_that_site_now_A": 2.13, "Cu_to_that_A": 6.5, "over_the_lowest_form_eV": {"r²SCAN": 0.0}}, {"form": "B", "Cu": {"height_A": 1.05, "neighbours_A": {"Si": [2.33, 2.4, 2.4, 2.41, 2.42, 2.51, 2.6], "Co": [2.63, 2.7, 2.71, 2.71, 2.74]}, "next_atom_beyond_those_A": 3.31, "Voronoi_volume_A3": 12.2, "from_the_nearest_Co_site_A": 2.36}, "emptiest_Co_site_before_it_was_emptied": {"height_A": 1.31, "neighbours_A": {"Si": [2.29, 2.31, 2.32, 2.34, 2.35, 2.39, 2.47], "Co": [2.54, 2.62, 2.64, 2.73, 2.73]}, "next_atom_beyond_those_A": 3.49, "Voronoi_volume_A3": 10.9}, "nearest_atom_to_that_site_now_A": 2.11, "Cu_to_that_A": 6.91, "over_the_lowest_form_eV": {"r²SCAN": 0.03}}, {"form": "C", "Cu": {"height_A": 0.03, "neighbours_A": {"Si": [2.49, 2.5, 2.51, 2.56, 2.57, 2.58, 2.58, 2.66, 2.72], "Co": [2.67]}, "next_atom_beyond_those_A": 3.55, "Voronoi_volume_A3": 13.7, "from_the_nearest_Co_site_A": 0.18}, "emptiest_Co_site_before_it_was_emptied": {"height_A": 1.31, "neighbours_A": {"Si": [2.29, 2.31, 2.32, 2.34, 2.35, 2.39, 2.47], "Co": [2.54, 2.62, 2.64, 2.73, 2.73]}, "next_atom_beyond_those_A": 3.49, "Voronoi_volume_A3": 10.9}, "nearest_atom_to_that_site_now_A": 2.2, "Cu_to_that_A": 2.84, "host_atoms_well_off_their_sites": 1, "over_the_lowest_form_eV": {"r²SCAN": 0.1}}, {"form": "D", "Cu": {"height_A": 0.04, "neighbours_A": {"Si": [2.47, 2.47, 2.47, 2.52, 2.59, 2.61, 2.62, 2.73, 2.76], "Co": [2.63]}, "next_atom_beyond_those_A": 3.89, "Voronoi_volume_A3": 13.7, "from_the_nearest_Co_site_A": 0.12}, "emptiest_Co_site_before_it_was_emptied": {"height_A": 0.03, "neighbours_A": {"Si": [2.37, 2.4, 2.43, 2.45, 2.46, 2.49, 2.52, 2.56, 2.58], "Co": [2.73]}, "next_atom_beyond_those_A": 3.63, "Voronoi_volume_A3": 12.2}, "nearest_atom_to_that_site_now_A": 2.34, "Cu_to_that_A": 3.52, "over_the_lowest_form_eV": {"r²SCAN": 1.98}}, {"form": "E", "Cu": {"height_A": 1.11, "neighbours_A": {"Si": [2.34, 2.42, 2.43, 2.43, 2.45, 2.48, 2.58], "Co": [2.63, 2.66, 2.67, 2.73, 2.73]}, "next_atom_beyond_those_A": 3.3, "Voronoi_volume_A3": 12.2, "from_the_nearest_Co_site_A": 0.21}, "emptiest_Co_site_before_it_was_emptied": {"height_A": 2.03, "neighbours_A": {"Si": [2.19, 2.2, 2.27, 2.3, 2.32, 2.33, 2.34, 2.42]}, "next_atom_beyond_those_A": 3.62, "Voronoi_volume_A3": 10.5}, "nearest_atom_to_that_site_now_A": 1.96, "Cu_to_that_A": 4.13, "over_the_lowest_form_eV": {"r²SCAN": 2.04}}, {"form": "F", "Cu": {"height_A": 0.04, "neighbours_A": {"Si": [2.42, 2.53, 2.54, 2.55, 2.57, 2.59, 2.59, 2.6, 2.63], "Co": [2.7]}, "next_atom_beyond_those_A": 3.67, "Voronoi_volume_A3": 13.7, "from_the_nearest_Co_site_A": 0.1, "moment_muB": -0.0}, "emptiest_Co_site_before_it_was_emptied": {"height_A": 2.03, "neighbours_A": {"Si": [2.19, 2.2, 2.27, 2.3, 2.32, 2.33, 2.34, 2.42]}, "next_atom_beyond_those_A": 3.62, "Voronoi_volume_A3": 10.5}, "nearest_atom_to_that_site_now_A": 1.91, "Cu_to_that_A": 3.95, "host_atoms_well_off_their_sites": 1, "over_the_lowest_form_eV": {"r²SCAN": 2.09}}, {"form": "G", "Cu": {"height_A": 0.0, "neighbours_A": {"Si": [2.43, 2.46, 2.46, 2.53, 2.58, 2.62, 2.68, 2.71, 2.73], "Co": [2.61]}, "next_atom_beyond_those_A": 3.87, "Voronoi_volume_A3": 13.8, "from_the_nearest_Co_site_A": 0.14, "moment_muB": -0.0}, "emptiest_Co_site_before_it_was_emptied": {"height_A": 0.07, "neighbours_A": {"Si": [2.4, 2.42, 2.42, 2.43, 2.44, 2.46, 2.53, 2.55, 2.64], "Co": [2.73]}, "next_atom_beyond_those_A": 3.63, "Voronoi_volume_A3": 12.2}, "nearest_atom_to_that_site_now_A": 2.32, "Cu_to_that_A": 3.49, "over_the_lowest_form_eV": {"r²SCAN": 2.11}}], "main_hops": [{"hop": 1, "between_forms": ["D", "G"], "atoms_that_move_A": [["Cu", 3.38]], "Cu_at_the_top": {"height_A": 0.79, "neighbours_A": {"Si": [2.14, 2.33, 2.44, 2.45, 2.62], "Co": [2.34, 2.71]}, "next_atom_beyond_those_A": 2.99, "Voronoi_volume_A3": 14.9, "moment_muB": 0.0}, "top_over_its_two_ends_eV": {"r²SCAN": [1.71, 1.58]}, "top_over_the_lowest_form_eV": {"r²SCAN": 3.68}}, {"hop": 2, "between_forms": ["one that isn't listed", "one that isn't listed"], "atoms_that_move_A": [["Co", 2.78], ["Co", 2.67]], "Co_at_the_top": {"height_A": 0.06, "neighbours_A": {"Si": [2.19, 2.24, 2.24, 2.53, 2.55], "Co": [2.29]}, "next_atom_beyond_those_A": 2.89, "Voronoi_volume_A3": 13.0, "moment_muB": 0.34}, "top_over_the_lowest_form_eV": {"r²SCAN": 4.52}}, {"hop": 3, "between_forms": ["E", "F"], "atoms_that_move_A": [["Co", 2.76], ["Cu", 2.57]], "Cu_at_the_top": {"height_A": 1.42, "neighbours_A": {"Si": [2.31, 2.33, 2.34, 2.38, 2.39, 2.43, 2.47], "Co": [2.35, 2.46, 2.52, 2.57]}, "next_atom_beyond_those_A": 3.2, "Voronoi_volume_A3": 10.4}, "top_over_its_two_ends_eV": {"r²SCAN": [2.49, 2.44]}, "top_over_the_lowest_form_eV": {"r²SCAN": 4.53}}], "lowest_route_along_[1-10]": {"hops_in_a_repeat": 12, "repeat_A": {"[1-10]": 7.52, "[33-2]": 0.0}, "highest_hop": 1, "migration_barrier_eV": {"r²SCAN": 3.68, "PBEsol": 3.55, "RPBE": 3.19}}, "lowest_route_along_[33-2]": {"hops_in_a_repeat": 15, "repeat_A": {"[1-10]": 1.88, "[33-2]": 6.23}, "highest_hop": 3, "migration_barrier_eV": {"r²SCAN": 4.53, "PBEsol": 4.34, "RPBE": 3.94}}}], "result": {"in the perfect crystal": {"migration_barrier_eV": {"r²SCAN": 2.68, "PBEsol": 2.51, "RPBE": 2.15}}, "along [1-10]": {"migration_barrier_eV": {"r²SCAN": 3.68, "PBEsol": 3.55, "RPBE": 3.19}}, "along [33-2]": {"migration_barrier_eV": {"r²SCAN": 4.53, "PBEsol": 4.34, "RPBE": 3.94}}, "segregation_energy_eV_negative_if_bound": {"r²SCAN": -1.76, "PBEsol": -1.57, "RPBE": -1.59}, "easiest_top_over_the_lowest_state_in_the_perfect_crystal_eV": {"r²SCAN": 1.92, "PBEsol": 1.98, "RPBE": 1.6}, "easiest_direction_less_the_perfect_crystal_eV": {"r²SCAN": 1.0, "PBEsol": 1.04, "RPBE": 1.04}, "agreement": "The methods agree on the sign. In r²SCAN, PBEsol and RPBE the migration barrier is higher along the boundary. They span 0.04 eV, or 4% of the largest.", "with_the_segregation_energy_counted": {"about": "That difference plus the segregation energy is the change in the activation energy of the flux that this defect carries, while it's dilute and in equilibrium with the perfect crystal. A strongly bound one soon fills its sites, and then gains less. Another defect may carry more.", "easiest_direction_less_the_perfect_crystal_eV": {"r²SCAN": -0.76, "PBEsol": -0.53, "RPBE": -0.55}, "agreement": "The methods agree on the sign. In r²SCAN, PBEsol and RPBE that flux has a lower activation energy along the boundary. They span 0.23 eV, or 30% of the largest."}, "log10_rates": {"about": "The common logarithm of (kT/h) exp(−E/kT), per second, with that migration barrier as E. The prefactor is assumed, and entropies and correlation are left out, so it may be off by a few powers of ten. It's for a defect that is already there.", "at_100_C": {"easiest direction": {"r²SCAN": -36.8, "PBEsol": -35.1, "RPBE": -30.2, "spread": 6.6}, "perfect crystal": {"r²SCAN": -23.3, "PBEsol": -21.0, "RPBE": -16.1, "spread": 7.2}}, "at_400_C": {"easiest direction": {"r²SCAN": -14.4, "PBEsol": -13.4, "RPBE": -10.7, "spread": 3.7}, "perfect crystal": {"r²SCAN": -6.9, "PBEsol": -5.6, "RPBE": -2.9, "spread": 4.0}}}}, "structures": {"of": "Cu in place of Co, with one Co vacancy, at the boundary, relaxed in r²SCAN", "cell_A": [[9.3966, 6.233, 0.0], [-5.638, 6.233, 0.0], [0.0, 0.0, 24.167]], "boundary_at_z_A": 12.08, "symbols": "Si Si Si Si Si Si Si Si Si Si Si Si Si Si Si Si Si Si Si Si Co Co Co Co Co Co Si Si Si Si Si Si Si Si Si Si Si Si Si Si Si Si Si Si Si Si Si Si Si Si Si Si Si Si Si Si Si Si Si Si Si Si Si Si Si Si Si Si Si Si Si Si Si Si Si Si Si Si Si Si Si Si Si Si Si Si Si Si Si Si Si Si Si Si Si Si Si Si Si Si Si Si Si Si Si Si Si Si Si Si Si Si Si Si Si Si Si Si Si Si Si Si Si Si Si Si Co Co Co Co Co Co Co Co Co Co Co Co Co Co Co Co Co Co Co Co Co Co Co Co Co Co Co Co Co Co Co Co Co Co Co Co Co Co Co Co Co Co Co Co Co Co Co Co Co Co Co Co Cu", "lowest_form_A": [[5.77, 3.02, 0.04], [1.75, 3.0, 0.04], [3.74, 4.72, 1.1], [7.53, 4.78, 1.14], [3.75, 0.21, 1.38], [7.53, 0.15, 1.49], [1.9, 6.19, 22.57], [3.75, 0.09, 22.69], [7.52, 4.69, 23.04], [3.75, 4.53, 23.04], [7.65, 9.26, 0.04], [3.63, 9.23, 0.04], [5.62, 10.95, 1.1], [9.41, 11.02, 1.14], [5.63, 6.44, 1.38], [9.41, 6.39, 1.49], [3.78, 12.42, 22.57], [5.63, 6.33, 22.69], [9.4, 10.92, 23.04], [5.63, 10.76, 23.04], [7.51, 2.23, 22.85], [1.81, 0.6, 24.09], [5.7, 0.65, 24.14], [9.39, 8.46, 22.85], [3.69, 6.83, 24.09], [7.58, 6.89, 24.14], [5.64, 1.8, 2.29], [1.88, 1.76, 2.29], [3.77, 3.48, 3.28], [7.51, 3.48, 3.3], [1.88, 5.18, 4.06], [5.64, 5.19, 4.07], [1.88, 0.63, 4.72], [5.63, 0.64, 4.74], [3.76, 2.3, 5.55], [7.52, 2.31, 5.57], [1.88, 4.03, 6.45], [5.64, 4.04, 6.46], [3.76, 5.71, 7.27], [7.54, 5.72, 7.27], [7.52, 1.16, 7.96], [3.75, 1.16, 7.95], [1.88, 2.81, 8.67], [5.64, 2.88, 8.73], [7.52, 4.59, 9.76], [3.85, 4.58, 9.67], [7.52, 0.08, 10.49], [5.63, 6.15, 10.6], [1.88, 1.51, 10.93], [5.63, 1.64, 10.93], [3.82, 3.21, 12.11], [7.52, 3.26, 12.06], [5.65, 1.55, 13.19], [1.88, 1.54, 13.2], [5.62, 6.09, 13.49], [1.88, 6.13, 13.56], [3.76, 4.49, 14.35], [7.52, 4.53, 14.34], [5.64, 2.79, 15.37], [1.88, 2.78, 15.37], [7.52, 1.08, 16.12], [3.76, 1.07, 16.14], [7.52, 5.62, 16.8], [3.76, 5.61, 16.83], [5.63, 3.94, 17.63], [1.88, 3.94, 17.63], [7.52, 2.2, 18.51], [3.76, 2.2, 18.52], [5.65, 0.52, 19.33], [1.87, 0.52, 19.33], [1.88, 5.06, 20.04], [5.64, 5.06, 20.04], [7.51, 3.4, 20.76], [3.76, 3.36, 20.82], [1.95, 1.63, 21.76], [5.56, 1.65, 21.78], [7.51, 8.03, 2.29], [3.76, 8.0, 2.3], [5.64, 9.71, 3.28], [9.38, 9.72, 3.29], [3.76, 11.41, 4.06], [7.52, 11.42, 4.07], [3.76, 6.87, 4.74], [7.51, 6.87, 4.74], [5.64, 8.54, 5.56], [9.4, 8.54, 5.55], [3.76, 10.27, 6.46], [7.51, 10.27, 6.45], [5.62, 11.94, 7.27], [9.4, 11.94, 7.28], [9.4, 7.4, 7.96], [5.64, 7.4, 7.95], [3.77, 9.11, 8.74], [7.51, 9.09, 8.74], [9.31, 10.81, 9.65], [5.63, 10.78, 9.77], [9.4, 6.13, 10.6], [7.53, 12.36, 10.6], [3.76, 7.87, 10.92], [7.53, 7.86, 10.93], [5.67, 9.45, 12.06], [9.31, 9.45, 12.11], [7.51, 7.79, 13.19], [3.75, 7.8, 13.18], [7.53, 12.31, 13.51], [3.76, 12.32, 13.51], [5.64, 10.73, 14.34], [9.4, 10.73, 14.36], [7.51, 9.01, 15.37], [3.76, 9.02, 15.36], [9.4, 7.31, 16.14], [5.64, 7.31, 16.13], [9.4, 11.85, 16.8], [5.64, 11.84, 16.82], [7.51, 10.17, 17.63], [3.76, 10.17, 17.63], [9.4, 8.44, 18.52], [5.64, 8.43, 18.52], [7.52, 6.76, 19.33], [3.75, 6.75, 19.33], [3.75, 11.3, 20.04], [7.52, 11.3, 20.04], [9.39, 9.63, 20.76], [5.64, 9.59, 20.82], [3.83, 7.86, 21.77], [7.44, 7.88, 21.78], [5.64, 4.11, 2.04], [1.87, 4.04, 2.06], [3.76, 1.2, 3.45], [7.52, 1.2, 3.49], [3.76, 4.61, 5.27], [7.52, 4.62, 5.27], [1.88, 1.72, 6.72], [5.64, 1.73, 6.77], [5.67, 5.16, 8.52], [1.88, 5.12, 8.56], [7.51, 2.32, 9.98], [3.74, 2.28, 9.99], [7.52, 5.69, 12.04], [3.71, 5.64, 12.04], [3.77, 2.18, 14.13], [7.52, 2.24, 14.12], [5.63, 5.07, 15.53], [1.88, 5.06, 15.55], [5.64, 1.64, 17.33], [1.88, 1.63, 17.34], [7.52, 4.51, 18.8], [3.76, 4.5, 18.85], [3.76, 1.06, 20.59], [7.52, 1.08, 20.59], [1.85, 3.91, 22.08], [5.66, 3.96, 22.09], [7.52, 10.34, 2.04], [3.75, 10.28, 2.06], [5.64, 7.43, 3.46], [9.39, 7.44, 3.48], [5.63, 10.84, 5.26], [9.4, 10.85, 5.28], [3.76, 7.96, 6.76], [7.52, 7.98, 6.75], [7.48, 11.39, 8.53], [3.76, 11.39, 8.55], [9.42, 8.52, 9.99], [5.64, 8.48, 9.98], [9.43, 11.89, 12.04], [5.66, 11.85, 12.05], [5.63, 8.43, 14.12], [9.4, 8.42, 14.13], [7.52, 11.29, 15.54], [3.76, 11.3, 15.55], [7.51, 7.87, 17.34], [3.76, 7.87, 17.33], [9.4, 10.75, 18.81], [5.64, 10.73, 18.85], [5.64, 7.3, 20.59], [9.4, 7.31, 20.59], [3.73, 10.14, 22.08], [7.54, 10.2, 22.09], [1.87, 4.02, 10.96]], "top_of_the_easiest_route_A": [[5.77, 3.02, 0.04], [1.75, 3.0, 0.04], [3.74, 4.72, 1.1], [7.53, 4.78, 1.14], [3.75, 0.21, 1.38], [7.53, 0.15, 1.49], [1.9, 6.19, 22.57], [3.75, 0.09, 22.69], [7.52, 4.69, 23.04], [3.75, 4.53, 23.04], [7.65, 9.26, 0.04], [3.63, 9.23, 0.04], [5.62, 10.95, 1.1], [9.41, 11.02, 1.14], [5.63, 6.44, 1.38], [9.41, 6.39, 1.49], [3.78, 12.42, 22.57], [5.63, 6.33, 22.69], [9.4, 10.92, 23.04], [5.63, 10.76, 23.04], [7.51, 2.23, 22.85], [1.81, 0.6, 24.09], [5.7, 0.65, 24.14], [9.39, 8.46, 22.85], [3.69, 6.83, 24.09], [7.58, 6.89, 24.14], [5.64, 1.8, 2.28], [1.88, 1.77, 2.28], [3.77, 3.48, 3.26], [7.5, 3.48, 3.27], [1.88, 5.19, 4.04], [5.63, 5.2, 4.04], [1.89, 0.65, 4.72], [5.63, 0.66, 4.73], [3.76, 2.32, 5.54], [7.51, 2.32, 5.54], [1.88, 4.05, 6.42], [5.63, 4.05, 6.41], [3.74, 5.73, 7.22], [7.52, 5.74, 7.18], [7.52, 1.19, 7.94], [3.76, 1.2, 7.95], [1.88, 2.87, 8.68], [5.63, 2.89, 8.72], [7.48, 4.58, 9.51], [3.82, 4.61, 9.65], [7.46, 0.06, 10.48], [5.66, 6.18, 10.49], [1.89, 1.48, 10.96], [5.62, 1.75, 10.96], [3.69, 3.26, 12.12], [7.8, 3.12, 12.12], [5.64, 1.55, 13.19], [1.86, 1.5, 13.21], [5.66, 6.03, 13.55], [1.87, 6.07, 13.51], [3.76, 4.47, 14.39], [7.47, 4.39, 14.47], [5.63, 2.75, 15.39], [1.91, 2.82, 15.39], [7.52, 1.07, 16.18], [3.76, 1.08, 16.16], [7.51, 5.61, 16.84], [3.76, 5.6, 16.87], [5.63, 3.93, 17.67], [1.89, 3.95, 17.66], [7.52, 2.2, 18.54], [3.76, 2.2, 18.54], [5.64, 0.52, 19.35], [1.88, 0.52, 19.35], [1.88, 5.06, 20.05], [5.65, 5.07, 20.06], [7.51, 3.39, 20.77], [3.76, 3.35, 20.84], [1.95, 1.63, 21.77], [5.56, 1.65, 21.8], [7.52, 8.03, 2.28], [3.76, 8.0, 2.28], [5.65, 9.71, 3.26], [9.39, 9.72, 3.28], [3.76, 11.43, 4.03], [7.53, 11.43, 4.04], [3.76, 6.87, 4.7], [7.51, 6.89, 4.73], [5.64, 8.55, 5.53], [9.4, 8.56, 5.54], [3.76, 10.27, 6.37], [7.52, 10.29, 6.42], [5.64, 11.97, 7.19], [9.41, 11.97, 7.22], [9.4, 7.43, 7.93], [5.64, 7.42, 7.93], [3.76, 9.07, 8.63], [7.53, 9.12, 8.74], [9.34, 10.84, 9.65], [5.69, 10.82, 9.52], [9.38, 6.28, 10.37], [7.56, 12.48, 10.47], [3.76, 7.73, 10.91], [7.53, 7.81, 10.92], [5.39, 9.29, 12.09], [9.49, 9.61, 12.12], [7.52, 7.77, 13.17], [3.76, 7.64, 13.21], [7.53, 12.36, 13.58], [3.69, 12.74, 13.95], [5.69, 10.62, 14.53], [9.4, 10.86, 14.39], [7.5, 9.02, 15.4], [3.76, 8.95, 15.41], [9.4, 7.36, 16.2], [5.64, 7.27, 16.17], [9.41, 11.86, 16.84], [5.64, 11.85, 16.87], [7.51, 10.17, 17.67], [3.76, 10.16, 17.66], [9.4, 8.44, 18.55], [5.64, 8.43, 18.55], [7.52, 6.76, 19.35], [3.75, 6.75, 19.36], [3.75, 11.3, 20.05], [7.52, 11.3, 20.05], [9.39, 9.63, 20.77], [5.64, 9.59, 20.83], [3.83, 7.86, 21.78], [7.44, 7.88, 21.79], [5.64, 4.11, 2.02], [1.87, 4.04, 2.05], [3.76, 1.21, 3.45], [7.51, 1.21, 3.47], [3.76, 4.62, 5.23], [7.51, 4.62, 5.22], [1.88, 1.75, 6.72], [5.64, 1.76, 6.75], [5.62, 5.18, 8.45], [1.87, 5.17, 8.5], [7.53, 2.33, 10.0], [3.72, 2.34, 9.99], [1.89, 4.03, 10.79], [3.8, 5.59, 12.04], [3.74, 2.18, 14.14], [7.52, 2.14, 14.15], [5.62, 5.03, 15.59], [1.9, 5.09, 15.57], [5.64, 1.63, 17.36], [1.88, 1.64, 17.36], [7.52, 4.51, 18.83], [3.76, 4.5, 18.87], [3.76, 1.06, 20.6], [7.51, 1.07, 20.61], [1.85, 3.91, 22.09], [5.66, 3.96, 22.1], [7.52, 10.34, 2.02], [3.75, 10.28, 2.05], [5.64, 7.44, 3.44], [9.4, 7.44, 3.48], [5.64, 10.86, 5.22], [9.4, 10.86, 5.25], [3.76, 7.96, 6.71], [7.52, 8.0, 6.75], [7.54, 11.41, 8.47], [3.76, 11.39, 8.39], [9.44, 8.58, 10.02], [5.63, 8.53, 9.99], [3.76, 10.27, 10.63], [9.38, 11.94, 11.99], [5.64, 8.35, 14.15], [9.4, 8.66, 14.16], [7.52, 11.3, 15.6], [3.75, 11.26, 15.56], [7.52, 7.86, 17.35], [3.76, 7.86, 17.38], [9.4, 10.74, 18.83], [5.63, 10.73, 18.86], [5.64, 7.3, 20.61], [9.4, 7.31, 20.6], [3.73, 10.14, 22.09], [7.54, 10.2, 22.1], [9.54, 4.67, 12.88]]}, "notes_on_the_results": {"doubts": ["For Cu in place of Co, with one Co vacancy, at the boundary: its route along [33-2] passes a form with an atom on another element's site, and such routes weren't sought systematically.", "For Cu in place of Co, with one Co vacancy, in the perfect crystal: its route in any direction passes a form with an atom on another element's site, and such routes weren't sought systematically."]}, "run_times": ["search for forms and paths on the learned potential PET-MAD, 3 runs (95 to 179 atoms): 32 to 13,836 s each on 16 vCPUs (AMD EPYC, AMD EPYC 9755).", "r²SCAN relaxations of forms, paths and saddles in the DFT code, 21 runs (95 to 179 atoms): 13 to 233 s each on one H100.", "force constants on the learned potential PET-MAD, from which DFT's optimiser starts, 16 runs (95 to 179 atoms): 31 to 653 s each on 8 vCPUs (AMD EPYC, AMD EPYC 9755, Intel Xeon).", "search for forms and paths on the learned potential PET-MAD, 19 runs (95 to 179 atoms): 3 to 2,590 s each on 8 vCPUs (AMD EPYC, AMD EPYC 9755, Intel Xeon).", "r²SCAN single point, with a search for lower electronic states, in the DFT code, 11 runs (179 to 180 atoms): 63 to 99 s each on one H100.", "PBEsol stresses of the perfect crystal, for its lattice, in the DFT code (3 atoms): 6 s on 16 vCPUs (AMD EPYC).", "PBEsol single point, with a search for lower electronic states, in the DFT code, 6 runs (179 to 180 atoms): 23 to 44 s each on one H100.", "RPBE stresses of the perfect crystal, for its lattice, in the DFT code (3 atoms): 6 s on 16 vCPUs (AMD EPYC).", "RPBE single point, with a search for lower electronic states, in the DFT code, 5 runs (179 atoms): 24 to 49 s each on one H100.", "RPBE single point, with a search for lower electronic states, in the DFT code (180 atoms): 26 s on one H200.", "r²SCAN relaxations of forms, paths and saddles in the DFT code, 10 runs (95 atoms): 182 to 698 s each on 8 vCPUs (AMD EPYC, AMD EPYC 9755, Intel Xeon).", "r²SCAN single point, with a search for lower electronic states, in the DFT code, 7 runs (95 to 96 atoms): 340 to 1,248 s each on 8 vCPUs (AMD EPYC, AMD EPYC 9755, Intel Xeon).", "PBEsol single point, with a search for lower electronic states, in the DFT code, 4 runs (95 to 96 atoms): 147 to 540 s each on 8 vCPUs (AMD EPYC, AMD EPYC 9755, Intel Xeon).", "RPBE single point, with a search for lower electronic states, in the DFT code, 4 runs (95 to 96 atoms): 137 to 579 s each on 8 vCPUs (AMD EPYC, AMD EPYC 9755, Intel Xeon)."]}